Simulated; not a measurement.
{"formula": "TeS", "space_group": "P1", "property": "surface energy and band edges", "of": {"face": "(1 0 0)", "terminations": ["2 S, with TeS at 0.75 Å beneath it as cut", "2 Te, with TeS at 1.03 Å beneath it as cut"]}, "method": {"name": "r²SCAN+rVV10 on a slab", "program": "dft"}, "notes": ["The cut breaks no bond between nearest neighbours.", "The slab's two sides differ, so its energy and stress are their means, and any pair of numbers is in the order of the terminations.", "The slab is bare and stoichiometric. A learned potential (PET-OMat) chose its cut.", "The values leave out spin–orbit coupling.", "The remaining notes are on the crystal's structure and ground state.", "Without spin–orbit coupling, a narrow gap in r²SCAN+rVV10 of a compound of Sb, Te, Hg or Tl can be too wide as well as too narrow.", "With spin–orbit coupling a gap in r²SCAN+rVV10 is usually too narrow, so it needn't be nearer the real one than the gap without."], "caution": "Some of these results are doubtful; see the notes after them.", "structure": {"cell": {"a": 4.274, "b": 4.384, "c": 10.332, "alpha": 89.4, "beta": 89.12, "gamma": 62.41}, "sites": [["Te", "1a", 0, 0, 0], ["Te", "1a", 0.0013, 1.0016, 0.524], ["Te", "1a", 0.7335, 0.7283, 0.3352], ["S", "1a", 0.5356, 0.1928, 0.1678], ["S", "1a", 0.5262, 0.2045, 0.6948], ["S", "1a", 0.725, 0.8136, 0.8319]], "relaxed_in": "r²SCAN+rVV10", "starting_structure": "a guess, made by putting other elements into another crystal's structure, and relaxing or resizing it with learned potentials", "slab": {"atoms": 36, "thickness_A": 22.7, "surface_cell": {"a": 4.38, "b": 10.33, "gamma": 89.4}}}, "values": {"mean_surface_energy_J_per_m2": null, "ionisation_energy_eV": null, "electron_affinity_eV": null}, "ground_state": {"method": "r²SCAN+rVV10", "program": "dft", "energy_above_hull_meV_per_atom": 38, "magnetic_order": "none"}, "notes_on_the_results": {"notes": ["As cut, the slab seems to have an electric field inside, from a polar cut or from charge that passes between its sides, and it wasn't relaxed. Another termination of this face needn't have one. Such a field tilts a slab's levels, and makes its energy depend on its thickness. So its figures are unreliable, and none is given as a value."], "on_the_method": {"known_error": "None applies, since it gives no value."}}, "run_times": {"this_property": ["The learned potential PET-OMat, first guess at the structure, which DFT may not use (6 atoms): 12 s on 4 vCPUs (AMD EPYC).", "The learned potential PET-OMat, screening and relaxations of candidate slabs, 5 runs (at most 128 atoms): from 63 s (1 face) to 4.9 min (14 faces) on 16 vCPUs (AMD EPYC), summing to 12 min.", "r²SCAN+rVV10 single point, 27 runs: from 11 s (12 atoms, 120 k-points) to 3.0 min (72 atoms, 35 k-points, cell with vacuum) on 16 vCPUs, summing to 32 min.", "r²SCAN+rVV10 single point, 5 runs: from 12 s (6 atoms, 70 k-points) to 19 s (12 atoms, 42 k-points) on 4 vCPUs (AMD EPYC), summing to 75 s.", "r²SCAN+rVV10 relaxation in a fixed cell, 4 runs (cell with vacuum): from 59 s (48 atoms, 4 k-points, 8 steps) to 2.2 min (72 atoms, 6 k-points, 8 steps) on 16 vCPUs (AMD EPYC), summing to 6.4 min.", "r²SCAN+rVV10 single point with band energies, 2 runs (72 atoms, 12 k-points, bands at 17 k-points, cell with vacuum): 2.8 to 3.4 min each on 16 vCPUs (AMD EPYC).", "r²SCAN+rVV10 single point with band energies, 2 runs (6 atoms, bands at 1 k-point): 10 s (50 k-points) and 18 s (96 k-points) on 4 vCPUs.", "HSE06 single point with band energies (6 atoms, 96 k-points, bands at 7 k-points): 35 s on 16 vCPUs (AMD EPYC).", "HSE06 single point, 2 runs (48 atoms, 4 k-points, cell with vacuum): 97 s to 1.8 min each on 16 vCPUs (AMD EPYC).", "Together these used 16 vCPU-hours.", "These runs were for 7 cuts of its faces together."]}}